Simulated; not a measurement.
{"series": "Selective deposition: MoO₂Cl₂ [dichlorodioxomolybdenum] on a layer of Si(nBu)(OH)₃ [butyltrihydroxysilane] on each surface", "what_changes": "the surface", "about": "These values are gathered from the members' own records, and the series may have further members that aren't given here. A pair of members is compared in the methods that have both. The methods disagree on it if two put it in opposite orders, each by more than any stated margin, and it's otherwise too close to tell if one is within that margin. Signs are counted likewise. A percentage is null where the mean size is within the margin. Agreement between methods doesn't show that they're right.", "quantities": [{"quantity": "the whole precursor's adsorption energy on the full layer, in eV", "methods_and_checks": ["Plane-wave PAW DFT on slabs in the DFT code. Learned potentials proposed the structures, r²SCAN+rVV10 converged them, and any other method is a single point on those. Energies have no zero-point terms. Each member has the fastest of its searched reactions, by transition-state theory at 250 °C and 10 Pa, so the sort can change along the series. A product can fall back until its by-product leaves, or until a further step uses it up, which is assumed to take a second. An H atom that splits off an arriving molecule on a metal is assumed not to return. The layer is one packing in a small periodic cell, on an ideal slab, and a missing molecule repeats in every cell. A real layer has a range of gaps, and boundaries and dirt, and can spread aside to make room. A co-reactant can also change it, as by hydrolysing a silane's remaining ligands. So these numbers don't say whether a real film grows. No barrier in a layer has been checked against a measurement. Forty cases on layers were searched again, from another seed and with twice the effort. In r²SCAN+rVV10, 76 bound states moved by 0.06 eV on average (5% of the binding), and three were lower by 0.2 to 0.9 eV. 126 reactions' tops moved by 0.15 eV (13% of their mean distance from the gas's level): 12 were lower by 0.2 to 1.3 eV, and 14 higher by 0.2 to 1.0. So the fastest rate at 250 °C moved over a hundredfold on 17 of 75 faces. Both searches share their potentials and their rules for sites, and can miss the same path. These are calculated steps on ideal slabs, and no forecast of whether or where a film grows, even where the methods agree. A rule that we built on such steps called 22 of 50 published cases of selective deposition rightly (44%), where always saying “no selectivity” gets 25."], "members": [{"member": "amorphous Al₂O₃ with 7.2 OH per nm²", "r²SCAN+rVV10": -1.11, "rev-vdW-DF2": -0.73, "optB88-vdW": -1.01, "HSE06-D3(BJ)": -1.06}, {"member": "amorphous SiO₂ with 4.1 OH per nm²", "r²SCAN+rVV10": -1.06, "rev-vdW-DF2": -0.8, "optB88-vdW": -1.05, "HSE06-D3(BJ)": -0.99, "ωB97M-V": -1.07}, {"member": "amorphous Si₃N₄ with 4.3 NH₂ and 4.3 NH per nm²", "r²SCAN+rVV10": -0.59, "rev-vdW-DF2": -0.32, "optB88-vdW": -0.59, "HSE06-D3(BJ)": -0.58, "ωB97M-V": -0.69}, {"member": "bare Mo(110)", "note": "It's held by a transfer of charge, with no bond, and so this depends on its coverage.", "r²SCAN+rVV10": -0.89, "rev-vdW-DF2": -0.82, "optB88-vdW": -0.99}, {"member": "bare TiN(100)", "r²SCAN+rVV10": -0.39, "rev-vdW-DF2": -0.32, "optB88-vdW": -0.46}], "agreement": {"margin": 0.1, "all methods": {"on_each_member's_sign": {"agree": 5, "disagree": 0}, "on_each_pair's_order": {"agree": 6, "disagree": 0, "too_close_to_tell": 4}}, "rev-vdW-DF2 against r²SCAN+rVV10": {"on_each_member's_sign": {"agree": 5, "disagree": 0}, "on_each_pair's_order": {"agree": 6, "disagree": 0, "too_close_to_tell": 4}, "mean_difference": 0.21, "mean_absolute_difference_as_percent_of_the_mean_size": 26.0, "mean_absolute_difference_in_changes_between_members_as_percent_of_their_mean_size": 42.9}, "optB88-vdW against r²SCAN+rVV10": {"on_each_member's_sign": {"agree": 5, "disagree": 0}, "on_each_pair's_order": {"agree": 7, "disagree": 0, "too_close_to_tell": 3}, "mean_difference": -0.012, "mean_absolute_difference_as_percent_of_the_mean_size": 6.9, "mean_absolute_difference_in_changes_between_members_as_percent_of_their_mean_size": 25.1}, "HSE06-D3(BJ) against r²SCAN+rVV10": {"on_each_member's_sign": {"agree": 3, "disagree": 0}, "on_each_pair's_order": {"agree": 2, "disagree": 0, "too_close_to_tell": 1}, "mean_difference": 0.0433, "mean_absolute_difference_as_percent_of_the_mean_size": 4.7, "mean_absolute_difference_in_changes_between_members_as_percent_of_their_mean_size": 11.5}, "ωB97M-V against r²SCAN+rVV10": {"on_each_member's_sign": {"agree": 2, "disagree": 0}, "on_each_pair's_order": {"agree": 1, "disagree": 0}, "mean_difference": -0.055, "mean_absolute_difference_as_percent_of_the_mean_size": 6.7, "mean_absolute_difference_in_changes_between_members_as_percent_of_their_mean_size": 19.1}}}, {"quantity": "the energy of the fastest reaction's top on the full layer, from the reactants, in eV", "methods_and_checks": ["Plane-wave PAW DFT on slabs in the DFT code. Learned potentials proposed the structures, r²SCAN+rVV10 converged them, and any other method is a single point on those. Energies have no zero-point terms. Each member has the fastest of its searched reactions, by transition-state theory at 250 °C and 10 Pa, so the sort can change along the series. A product can fall back until its by-product leaves, or until a further step uses it up, which is assumed to take a second. An H atom that splits off an arriving molecule on a metal is assumed not to return. The layer is one packing in a small periodic cell, on an ideal slab, and a missing molecule repeats in every cell. A real layer has a range of gaps, and boundaries and dirt, and can spread aside to make room. A co-reactant can also change it, as by hydrolysing a silane's remaining ligands. So these numbers don't say whether a real film grows. No barrier in a layer has been checked against a measurement. Forty cases on layers were searched again, from another seed and with twice the effort. In r²SCAN+rVV10, 76 bound states moved by 0.06 eV on average (5% of the binding), and three were lower by 0.2 to 0.9 eV. 126 reactions' tops moved by 0.15 eV (13% of their mean distance from the gas's level): 12 were lower by 0.2 to 1.3 eV, and 14 higher by 0.2 to 1.0. So the fastest rate at 250 °C moved over a hundredfold on 17 of 75 faces. Both searches share their potentials and their rules for sites, and can miss the same path. These are calculated steps on ideal slabs, and no forecast of whether or where a film grows, even where the methods agree. A rule that we built on such steps called 22 of 50 published cases of selective deposition rightly (44%), where always saying “no selectivity” gets 25."], "members": [{"member": "amorphous Al₂O₃ with 7.2 OH per nm²", "note": "O–H* + MoO₂Cl₂ → O–MoO₂Cl* + HCl. Somewhere on its path other bonds changed too, or an inhibitor was pushed up.", "r²SCAN+rVV10": 0.09, "rev-vdW-DF2": 0.31, "optB88-vdW": 0.05, "HSE06-D3(BJ)": 0.09}, {"member": "amorphous SiO₂ with 4.1 OH per nm²", "note": "[C₄H₁₀O₂Si]H* + MoO₂Cl₂ → [C₄H₁₀O₂Si]MoO₂Cl* + HCl, where the inhibitor's group is in square brackets.", "r²SCAN+rVV10": -0.31, "rev-vdW-DF2": -0.07, "optB88-vdW": -0.34, "HSE06-D3(BJ)": -0.21, "ωB97M-V": -0.25}, {"member": "amorphous Si₃N₄ with 4.3 NH₂ and 4.3 NH per nm²", "note": "[C₄H₁₀O₃Si]H* + MoO₂Cl₂ → [C₄H₁₀O₃Si]MoO₂Cl* + HCl, where the inhibitor's group is in square brackets.", "r²SCAN+rVV10": 0.05, "rev-vdW-DF2": 0.27, "optB88-vdW": 0.01, "HSE06-D3(BJ)": 0.09, "ωB97M-V": 0.05}, {"member": "bare Mo(110)", "note": "[C₄H₁₁O₃Si]H* + MoO₂Cl₂ → [C₄H₁₁O₃Si]MoO₂Cl* + HCl, where the inhibitor's group is in square brackets. Its top is a constrained structure, and no saddle.", "r²SCAN+rVV10": 0.52, "rev-vdW-DF2": 0.83, "optB88-vdW": 0.53}, {"member": "bare TiN(100)", "note": "[C₄H₁₀O₃Si]H* + MoO₂Cl₂ → [C₄H₁₀O₃Si]MoOCl₂(OH)*, where the inhibitor's group is in square brackets.", "r²SCAN+rVV10": 1.75, "rev-vdW-DF2": 2.35, "optB88-vdW": 2.05}], "agreement": {"margin": 0.1, "all methods": {"on_each_member's_sign": {"agree": 2, "disagree": 0, "too_close_to_tell": 3}, "on_each_pair's_order": {"agree": 9, "disagree": 0, "too_close_to_tell": 1}}, "rev-vdW-DF2 against r²SCAN+rVV10": {"on_each_member's_sign": {"agree": 2, "disagree": 0, "too_close_to_tell": 3}, "on_each_pair's_order": {"agree": 9, "disagree": 0, "too_close_to_tell": 1}, "mean_difference": 0.318, "mean_absolute_difference_as_percent_of_the_mean_size": 58.5, "mean_absolute_difference_in_changes_between_members_as_percent_of_their_mean_size": 18.5}, "optB88-vdW against r²SCAN+rVV10": {"on_each_member's_sign": {"agree": 3, "disagree": 0, "too_close_to_tell": 2}, "on_each_pair's_order": {"agree": 9, "disagree": 0, "too_close_to_tell": 1}, "mean_difference": 0.04, "mean_absolute_difference_as_percent_of_the_mean_size": 15.4, "mean_absolute_difference_in_changes_between_members_as_percent_of_their_mean_size": 15.9}, "HSE06-D3(BJ) against r²SCAN+rVV10": {"on_each_member's_sign": {"agree": 1, "disagree": 0, "too_close_to_tell": 2}, "on_each_pair's_order": {"agree": 2, "disagree": 0, "too_close_to_tell": 1}, "mean_difference": 0.0467, "mean_absolute_difference_as_percent_of_the_mean_size": 31.1, "mean_absolute_difference_in_changes_between_members_as_percent_of_their_mean_size": 25.0}, "ωB97M-V against r²SCAN+rVV10": {"on_each_member's_sign": {"agree": 1, "disagree": 0, "too_close_to_tell": 1}, "on_each_pair's_order": {"agree": 1, "disagree": 0}, "mean_difference": 0.03, "mean_absolute_difference_as_percent_of_the_mean_size": 16.7, "mean_absolute_difference_in_changes_between_members_as_percent_of_their_mean_size": 16.7}}}, {"quantity": "the whole precursor's adsorption energy on the layer with one molecule missing, in eV", "methods_and_checks": ["Plane-wave PAW DFT on slabs in the DFT code. Learned potentials proposed the structures, r²SCAN+rVV10 converged them, and any other method is a single point on those. Energies have no zero-point terms. Each member has the fastest of its searched reactions, by transition-state theory at 250 °C and 10 Pa, so the sort can change along the series. A product can fall back until its by-product leaves, or until a further step uses it up, which is assumed to take a second. An H atom that splits off an arriving molecule on a metal is assumed not to return. The layer is one packing in a small periodic cell, on an ideal slab, and a missing molecule repeats in every cell. A real layer has a range of gaps, and boundaries and dirt, and can spread aside to make room. A co-reactant can also change it, as by hydrolysing a silane's remaining ligands. So these numbers don't say whether a real film grows. No barrier in a layer has been checked against a measurement. Forty cases on layers were searched again, from another seed and with twice the effort. In r²SCAN+rVV10, 76 bound states moved by 0.06 eV on average (5% of the binding), and three were lower by 0.2 to 0.9 eV. 126 reactions' tops moved by 0.15 eV (13% of their mean distance from the gas's level): 12 were lower by 0.2 to 1.3 eV, and 14 higher by 0.2 to 1.0. So the fastest rate at 250 °C moved over a hundredfold on 17 of 75 faces. Both searches share their potentials and their rules for sites, and can miss the same path. These are calculated steps on ideal slabs, and no forecast of whether or where a film grows, even where the methods agree. A rule that we built on such steps called 22 of 50 published cases of selective deposition rightly (44%), where always saying “no selectivity” gets 25."], "members": [{"member": "amorphous Al₂O₃ with 7.2 OH per nm²", "r²SCAN+rVV10": -1.4, "rev-vdW-DF2": -1.18, "optB88-vdW": -1.45, "HSE06-D3(BJ)": -1.48}, {"member": "amorphous SiO₂ with 4.1 OH per nm²", "r²SCAN+rVV10": -1.05, "rev-vdW-DF2": -0.76, "optB88-vdW": -1.04, "HSE06-D3(BJ)": -1.03, "ωB97M-V": -1.05}, {"member": "amorphous Si₃N₄ with 4.3 NH₂ and 4.3 NH per nm²", "r²SCAN+rVV10": -1.3, "rev-vdW-DF2": -1.09, "optB88-vdW": -1.35, "HSE06-D3(BJ)": -1.38, "ωB97M-V": -1.4}, {"member": "bare TiN(100)", "note": "It binds more strongly beyond a barrier to its entry.", "r²SCAN+rVV10": -1.18, "rev-vdW-DF2": -0.77, "optB88-vdW": -1.04}], "agreement": {"margin": 0.1, "all methods": {"on_each_member's_sign": {"agree": 4, "disagree": 0}, "on_each_pair's_order": {"agree": 4, "disagree": 0, "too_close_to_tell": 2}}, "rev-vdW-DF2 against r²SCAN+rVV10": {"on_each_member's_sign": {"agree": 4, "disagree": 0}, "on_each_pair's_order": {"agree": 4, "disagree": 0, "too_close_to_tell": 2}, "mean_difference": 0.282, "mean_absolute_difference_as_percent_of_the_mean_size": 22.9, "mean_absolute_difference_in_changes_between_members_as_percent_of_their_mean_size": 57.3}, "optB88-vdW against r²SCAN+rVV10": {"on_each_member's_sign": {"agree": 4, "disagree": 0}, "on_each_pair's_order": {"agree": 4, "disagree": 0, "too_close_to_tell": 2}, "mean_difference": 0.0125, "mean_absolute_difference_as_percent_of_the_mean_size": 5.1, "mean_absolute_difference_in_changes_between_members_as_percent_of_their_mean_size": 53.8}, "HSE06-D3(BJ) against r²SCAN+rVV10": {"on_each_member's_sign": {"agree": 3, "disagree": 0}, "on_each_pair's_order": {"agree": 2, "disagree": 0, "too_close_to_tell": 1}, "mean_difference": -0.0467, "mean_absolute_difference_as_percent_of_the_mean_size": 4.8, "mean_absolute_difference_in_changes_between_members_as_percent_of_their_mean_size": 28.6}, "ωB97M-V against r²SCAN+rVV10": {"on_each_member's_sign": {"agree": 2, "disagree": 0}, "on_each_pair's_order": {"agree": 1, "disagree": 0}, "mean_difference": -0.05, "mean_absolute_difference_as_percent_of_the_mean_size": 4.3, "mean_absolute_difference_in_changes_between_members_as_percent_of_their_mean_size": 40.0}}}, {"quantity": "the energy of the fastest reaction's top on the layer with one molecule missing, from the reactants, in eV", "methods_and_checks": ["Plane-wave PAW DFT on slabs in the DFT code. Learned potentials proposed the structures, r²SCAN+rVV10 converged them, and any other method is a single point on those. Energies have no zero-point terms. Each member has the fastest of its searched reactions, by transition-state theory at 250 °C and 10 Pa, so the sort can change along the series. A product can fall back until its by-product leaves, or until a further step uses it up, which is assumed to take a second. An H atom that splits off an arriving molecule on a metal is assumed not to return. The layer is one packing in a small periodic cell, on an ideal slab, and a missing molecule repeats in every cell. A real layer has a range of gaps, and boundaries and dirt, and can spread aside to make room. A co-reactant can also change it, as by hydrolysing a silane's remaining ligands. So these numbers don't say whether a real film grows. No barrier in a layer has been checked against a measurement. Forty cases on layers were searched again, from another seed and with twice the effort. In r²SCAN+rVV10, 76 bound states moved by 0.06 eV on average (5% of the binding), and three were lower by 0.2 to 0.9 eV. 126 reactions' tops moved by 0.15 eV (13% of their mean distance from the gas's level): 12 were lower by 0.2 to 1.3 eV, and 14 higher by 0.2 to 1.0. So the fastest rate at 250 °C moved over a hundredfold on 17 of 75 faces. Both searches share their potentials and their rules for sites, and can miss the same path. These are calculated steps on ideal slabs, and no forecast of whether or where a film grows, even where the methods agree. A rule that we built on such steps called 22 of 50 published cases of selective deposition rightly (44%), where always saying “no selectivity” gets 25."], "members": [{"member": "amorphous Al₂O₃ with 7.2 OH per nm²", "note": "O–H* + MoO₂Cl₂ → O–MoO₂Cl* + HCl. Somewhere on its path other bonds changed too, or an inhibitor was pushed up.", "r²SCAN+rVV10": -0.42, "rev-vdW-DF2": -0.06, "optB88-vdW": -0.3, "HSE06-D3(BJ)": -0.5}, {"member": "amorphous SiO₂ with 4.1 OH per nm²", "note": "O–H* + MoO₂Cl₂ → O–MoO₂Cl* + HCl.", "r²SCAN+rVV10": -0.57, "rev-vdW-DF2": -0.34, "optB88-vdW": -0.6, "HSE06-D3(BJ)": -0.58, "ωB97M-V": -0.47}, {"member": "amorphous Si₃N₄ with 4.3 NH₂ and 4.3 NH per nm²", "note": "N–H* + MoO₂Cl₂ → N–MoO₂Cl* + HCl.", "r²SCAN+rVV10": -0.99, "rev-vdW-DF2": -0.79, "optB88-vdW": -1.02, "HSE06-D3(BJ)": -1.07, "ωB97M-V": -0.95}, {"member": "bare Mo(110)", "note": "MoO₂Cl₂ → MoO₂Cl₂*, between the inhibitors. Its top is a constrained structure, and no saddle. Somewhere on its path inhibitors have moved across the face, with no barrier calculated for that. Somewhere on its path other bonds changed too, or an inhibitor was pushed up.", "r²SCAN+rVV10": -0.3, "rev-vdW-DF2": 0.14, "optB88-vdW": -0.11}, {"member": "bare TiN(100)", "note": "MoO₂Cl₂ → MoO₂Cl₂*, between the inhibitors. Its top is a constrained structure, and no saddle.", "r²SCAN+rVV10": -0.58, "rev-vdW-DF2": -0.09, "optB88-vdW": -0.42}], "agreement": {"margin": 0.1, "all methods": {"on_each_member's_sign": {"agree": 2, "disagree": 1, "too_close_to_tell": 2}, "on_each_pair's_order": {"agree": 7, "disagree": 0, "too_close_to_tell": 3}}, "rev-vdW-DF2 against r²SCAN+rVV10": {"on_each_member's_sign": {"agree": 2, "disagree": 1, "too_close_to_tell": 2}, "on_each_pair's_order": {"agree": 8, "disagree": 0, "too_close_to_tell": 2}, "mean_difference": 0.344, "mean_absolute_difference_as_percent_of_the_mean_size": 60.1, "mean_absolute_difference_in_changes_between_members_as_percent_of_their_mean_size": 51.3}, "optB88-vdW against r²SCAN+rVV10": {"on_each_member's_sign": {"agree": 5, "disagree": 0}, "on_each_pair's_order": {"agree": 9, "disagree": 0, "too_close_to_tell": 1}, "mean_difference": 0.082, "mean_absolute_difference_as_percent_of_the_mean_size": 18.5, "mean_absolute_difference_in_changes_between_members_as_percent_of_their_mean_size": 40.9}, "HSE06-D3(BJ) against r²SCAN+rVV10": {"on_each_member's_sign": {"agree": 3, "disagree": 0}, "on_each_pair's_order": {"agree": 2, "disagree": 0, "too_close_to_tell": 1}, "mean_difference": -0.0567, "mean_absolute_difference_as_percent_of_the_mean_size": 8.6, "mean_absolute_difference_in_changes_between_members_as_percent_of_their_mean_size": 12.3}, "ωB97M-V against r²SCAN+rVV10": {"on_each_member's_sign": {"agree": 2, "disagree": 0}, "on_each_pair's_order": {"agree": 1, "disagree": 0}, "mean_difference": 0.07, "mean_absolute_difference_as_percent_of_the_mean_size": 9.0, "mean_absolute_difference_in_changes_between_members_as_percent_of_their_mean_size": 14.3}}}]}